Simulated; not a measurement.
{"series": "Single impacts of Xe at 25 eV on amorphous SiO₂, along the normal, aimed at point 1 of an evenly scattered sequence", "what_changes": "the surface's ending or coverage, and with it the atoms at the aim", "about": "These values are gathered from the members' own records, and the series may have further members that aren't given here. A pair of members is compared in the methods that have both. The methods disagree on it if two put it in opposite orders, each by more than any stated margin, and it's otherwise too close to tell if one is within that margin. Signs are counted likewise. A percentage is null where the mean size is within the margin. Agreement between methods doesn't show that they're right.", "quantities": [{"quantity": "the projectile's greatest depth beneath the top layer of Si atoms, in Å", "methods_and_checks": ["Each value is from one trajectory of a neutral atom into a slab at rest, by Born–Oppenheimer dynamics in VASP in the functional that is named. It hasn't been checked against measurements. That layer's height is the one above which the slab at rest has about one such atom per 30 Å²."], "members": [{"member": "a rearranged form of amorphous SiO₂ with F", "note": "Its highest Si, which is bonded to 3 O and 1 F, lies 1.1 Å above that layer, and its highest atom of any kind 2.3 Å. Its own record lists a doubt.", "r²SCAN": 1.22}, {"member": "amorphous SiO₂ with 1.4 free OH per nm²", "note": "Its highest Si, which is bonded to 4 O, lies 0.7 Å above that layer, and its highest atom of any kind 1.8 Å. Its own record lists a doubt.", "r²SCAN": 1.69}, {"member": "amorphous SiO₂ with 4.1 Si–CH₃ per nm²", "note": "Its highest Si, which is bonded to 1 C and 3 O, lies 0.6 Å above that layer, and its highest atom of any kind 2.8 Å. Its own record lists a doubt.", "r²SCAN": 2.01}]}, {"quantity": "the greatest kinetic energy of any of the slab's atoms, in eV", "methods_and_checks": ["Each value is from one trajectory of a neutral atom into a slab at rest, by Born–Oppenheimer dynamics in VASP in the functional that is named. It hasn't been checked against measurements."], "members": [{"member": "a rearranged form of amorphous SiO₂ with F", "note": "Its own record lists a doubt.", "r²SCAN": 6.93}, {"member": "amorphous SiO₂ with 1.4 free OH per nm²", "note": "Its own record lists a doubt.", "r²SCAN": 3.89}, {"member": "amorphous SiO₂ with 4.1 Si–CH₃ per nm²", "note": "Its own record lists a doubt.", "r²SCAN": 1.68}]}, {"quantity": "the potential energy at the step with the greatest force on the projectile, in eV", "methods_and_checks": ["Single points in VASP on structures from one r²SCAN trajectory for each member, counted from the slab at rest and the projectile far away. All the methods share those structures, and what an impact leaves is partly chance, so their agreement doesn't make a jump between members a trend. No such energy has been checked against a measurement."], "members": [{"member": "a rearranged form of amorphous SiO₂ with F", "note": "Its own record lists a doubt.", "r²SCAN": 4.48, "r²SCAN+rVV10": 4.3, "PBEsol": 4.08, "RPBE": 4.83, "HSE06": 4.46}, {"member": "amorphous SiO₂ with 1.4 free OH per nm²", "note": "Its own record lists a doubt.", "r²SCAN": 5.08, "r²SCAN+rVV10": 4.92, "PBEsol": 4.68, "RPBE": 5.61}, {"member": "amorphous SiO₂ with 4.1 Si–CH₃ per nm²", "note": "Its own record lists a doubt.", "r²SCAN": 6.43, "r²SCAN+rVV10": 6.25, "PBEsol": 5.88, "RPBE": 7.11}], "agreement": {"margin": 0.2, "all methods": {"on_each_member's_sign": {"agree": 3, "disagree": 0}, "on_each_pair's_order": {"agree": 3, "disagree": 0}}, "r²SCAN+rVV10 against r²SCAN": {"on_each_member's_sign": {"agree": 3, "disagree": 0}, "on_each_pair's_order": {"agree": 3, "disagree": 0}, "mean_difference": -0.173, "mean_absolute_difference_as_percent_of_the_mean_size": 3.3, "mean_absolute_difference_in_changes_between_members_as_percent_of_their_mean_size": 1.0}, "PBEsol against r²SCAN": {"on_each_member's_sign": {"agree": 3, "disagree": 0}, "on_each_pair's_order": {"agree": 3, "disagree": 0}, "mean_difference": -0.45, "mean_absolute_difference_as_percent_of_the_mean_size": 8.4, "mean_absolute_difference_in_changes_between_members_as_percent_of_their_mean_size": 7.7}, "RPBE against r²SCAN": {"on_each_member's_sign": {"agree": 3, "disagree": 0}, "on_each_pair's_order": {"agree": 3, "disagree": 0}, "mean_difference": 0.52, "mean_absolute_difference_as_percent_of_the_mean_size": 9.8, "mean_absolute_difference_in_changes_between_members_as_percent_of_their_mean_size": 16.9}}}, {"quantity": "the lasting energy of the relaxed slab and of all that left it, in eV", "methods_and_checks": ["Single points in VASP on structures from one r²SCAN trajectory for each member, counted from the slab at rest and the projectile far away. All the methods share those structures, and what an impact leaves is partly chance, so their agreement doesn't make a jump between members a trend. No such energy has been checked against a measurement. The periodic cells are small, which can change what leaves and the damage. Such cells were tested against much larger ones with Ar, on a learned potential. Where either cell lost an atom off its top, both lost as many in about 70%. The counts of broken bonds differed by 28% of their mean. Bonds are judged by distance."], "members": [{"member": "a rearranged form of amorphous SiO₂ with F", "note": "Its own record lists a doubt.", "r²SCAN": 3.92, "r²SCAN+rVV10": 3.93, "PBEsol": 3.56, "RPBE": 3.71}, {"member": "amorphous SiO₂ with 1.4 free OH per nm²", "note": "Its own record lists a doubt.", "r²SCAN": -0.03, "r²SCAN+rVV10": -0.21, "PBEsol": 0.08, "RPBE": 0.33}, {"member": "amorphous SiO₂ with 4.1 Si–CH₃ per nm²", "note": "Its own record lists a doubt.", "r²SCAN": 1.62, "r²SCAN+rVV10": 1.4, "PBEsol": 1.55, "RPBE": 1.84}], "agreement": {"margin": 0.3, "all methods": {"on_each_member's_sign": {"agree": 2, "disagree": 0, "too_close_to_tell": 1}, "on_each_pair's_order": {"agree": 3, "disagree": 0}}, "r²SCAN+rVV10 against r²SCAN": {"on_each_member's_sign": {"agree": 2, "disagree": 0, "too_close_to_tell": 1}, "on_each_pair's_order": {"agree": 3, "disagree": 0}, "mean_difference": -0.13, "mean_absolute_difference_as_percent_of_the_mean_size": 7.4, "mean_absolute_difference_in_changes_between_members_as_percent_of_their_mean_size": 5.8}, "PBEsol against r²SCAN": {"on_each_member's_sign": {"agree": 2, "disagree": 0, "too_close_to_tell": 1}, "on_each_pair's_order": {"agree": 3, "disagree": 0}, "mean_difference": -0.107, "mean_absolute_difference_as_percent_of_the_mean_size": 9.7, "mean_absolute_difference_in_changes_between_members_as_percent_of_their_mean_size": 11.9}, "RPBE against r²SCAN": {"on_each_member's_sign": {"agree": 2, "disagree": 0, "too_close_to_tell": 1}, "on_each_pair's_order": {"agree": 3, "disagree": 0}, "mean_difference": 0.123, "mean_absolute_difference_as_percent_of_the_mean_size": 14.2, "mean_absolute_difference_in_changes_between_members_as_percent_of_their_mean_size": 14.4}}}]}